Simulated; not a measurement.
{"material": "WSi2", "space_group": "P6_222 (180)", "method": "Plane-wave PAW DFT, on a perfect, fully ordered crystal, which may really be disordered, or stable only at another pressure or temperature. The main method, r²SCAN, relaxed it at 0 K within its space group, and searched its primitive cell for a lower electronic or magnetic state.", "no_result": "In r²SCAN it has a gap, of 0.13 eV on its k-mesh, and no Fermi surface was found, so no Hall coefficient was calculated.", "structure_in_r²SCAN": {"conventional_cell": {"lengths_A": [4.5795, 4.5795, 6.6094], "angles_deg": [90.0, 90.0, 120.0]}, "primitive_vectors_A": [[4.5795, 0.0, 0.0], [-2.2897, 3.966, 0.0], [0.0, 0.0, 6.6094]], "fractional_sites": [["Si", 0.8364, 0.6728, 0.5], ["Si", 0.1636, 0.8364, 0.8333], ["Si", 0.6728, 0.8364, 0.1667], ["Si", 0.1636, 0.3272, 0.5], ["Si", 0.8364, 0.1636, 0.8333], ["Si", 0.3272, 0.1636, 0.1667], ["W", 0.0, 0.5, 0.1667], ["W", 0.5, 0.5, 0.8333], ["W", 0.5, 0.0, 0.5]]}, "run_times": ["r²SCAN relaxation of the crystal, with a search for lower electronic states, in the DFT code (9 atoms): 73 s on 16 vCPUs (AMD EPYC).", "r²SCAN Fermi sheets at 0 K, with their orbits in a magnetic field, in the DFT code (9 atoms): 13 s on 16 vCPUs (Intel Xeon)."]}